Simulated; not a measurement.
{"series": "Ordered monolayers: R = 11-hydroxyundecyl; bare anatase TiO₂(101); 3.45 molecules per nm²", "what_changes": "the head", "about": "These values are gathered from the members' own records, and the series may have further members that aren't given here. A pair of members is compared in the methods that have both. The methods disagree on it if two put it in opposite orders, each by more than any stated margin, and it's otherwise too close to tell if one is within that margin. Signs are counted likewise. A percentage is null where the mean size is within the margin. Agreement between methods doesn't show that they're right.", "quantities": [{"quantity": "the energy of the equation, per molecule, in eV", "methods_and_checks": ["Plane-wave PAW DFT in VASP 6.6.1, at 0 K with no vibrations. rev-vdW-DF2 relaxed the structures, and r²SCAN+rVV10, optB88-vdW and BEEF-vdW are single points on those. These calculations missed our marks against measured monolayers, as their changes of work function are off by 69 to 87%, mostly too negative, and their energies are unchecked. A second, harder search of 55 random layers found a packing over 0.1 eV lower for 3 of them, by up to 0.3 eV (16%). It moved their changes of work function, which depend strongly on the packing, by about 0.14 eV (12%) on average, and by up to 1.6 eV."], "members": [{"member": "R–COOH → RCOO* + H*", "rev-vdW-DF2": -2.16, "r²SCAN+rVV10": -2.31, "optB88-vdW": -2.66, "BEEF-vdW": -1.74}, {"member": "R–PO(OH)₂ → RPO₃H* + H*", "rev-vdW-DF2": -3.06, "r²SCAN+rVV10": -3.3, "optB88-vdW": -3.6, "BEEF-vdW": -2.42}, {"member": "R–SH → RS* + H*", "note": "Protons moved as it relaxed. In each cell the molecules have given 1 to the face, where by the equation they give 2. The values are of the relaxed structure.", "rev-vdW-DF2": -1.67, "r²SCAN+rVV10": -1.75, "optB88-vdW": -2.11, "BEEF-vdW": -1.28}], "agreement": {"margin": 0.1, "all methods": {"on_each_member's_sign": {"agree": 3, "disagree": 0}, "on_each_pair's_order": {"agree": 3, "disagree": 0}}, "r²SCAN+rVV10 against rev-vdW-DF2": {"on_each_member's_sign": {"agree": 3, "disagree": 0}, "on_each_pair's_order": {"agree": 3, "disagree": 0}, "mean_difference": -0.157, "mean_absolute_difference_as_percent_of_the_mean_size": 6.8, "mean_absolute_difference_in_changes_between_members_as_percent_of_their_mean_size": 11.5}, "optB88-vdW against rev-vdW-DF2": {"on_each_member's_sign": {"agree": 3, "disagree": 0}, "on_each_pair's_order": {"agree": 3, "disagree": 0}, "mean_difference": -0.493, "mean_absolute_difference_as_percent_of_the_mean_size": 21.5, "mean_absolute_difference_in_changes_between_members_as_percent_of_their_mean_size": 7.2}, "BEEF-vdW against rev-vdW-DF2": {"on_each_member's_sign": {"agree": 3, "disagree": 0}, "on_each_pair's_order": {"agree": 3, "disagree": 0}, "mean_difference": 0.483, "mean_absolute_difference_as_percent_of_the_mean_size": 21.0, "mean_absolute_difference_in_changes_between_members_as_percent_of_their_mean_size": 18.0}}}, {"quantity": "the change of work function, in eV", "methods_and_checks": ["Plane-wave PAW DFT in VASP 6.6.1, at 0 K with no vibrations. rev-vdW-DF2 relaxed the structures, and r²SCAN+rVV10, optB88-vdW and BEEF-vdW are single points on those. These calculations missed our marks against measured monolayers, as their changes of work function are off by 69 to 87%, mostly too negative, and their energies are unchecked. A second, harder search of 55 random layers found a packing over 0.1 eV lower for 3 of them, by up to 0.3 eV (16%). It moved their changes of work function, which depend strongly on the packing, by about 0.14 eV (12%) on average, and by up to 1.6 eV."], "members": [{"member": "R–COOH → RCOO* + H*", "rev-vdW-DF2": -2.17, "r²SCAN+rVV10": -2.16, "optB88-vdW": -2.16, "BEEF-vdW": -2.06}, {"member": "R–PO(OH)₂ → RPO₃H* + H*", "rev-vdW-DF2": -1.66, "r²SCAN+rVV10": -1.63, "optB88-vdW": -1.66, "BEEF-vdW": -1.57}, {"member": "R–SH → RS* + H*", "note": "Protons moved as it relaxed. In each cell the molecules have given 1 to the face, where by the equation they give 2. The values are of the relaxed structure.", "rev-vdW-DF2": -0.78, "r²SCAN+rVV10": -0.76, "optB88-vdW": -0.78, "BEEF-vdW": -0.73}], "agreement": {"margin": 0.3, "all methods": {"on_each_member's_sign": {"agree": 3, "disagree": 0}, "on_each_pair's_order": {"agree": 3, "disagree": 0}}, "r²SCAN+rVV10 against rev-vdW-DF2": {"on_each_member's_sign": {"agree": 3, "disagree": 0}, "on_each_pair's_order": {"agree": 3, "disagree": 0}, "mean_difference": 0.02, "mean_absolute_difference_as_percent_of_the_mean_size": 1.3, "mean_absolute_difference_in_changes_between_members_as_percent_of_their_mean_size": 1.4}, "optB88-vdW against rev-vdW-DF2": {"on_each_member's_sign": {"agree": 3, "disagree": 0}, "on_each_pair's_order": {"agree": 3, "disagree": 0}, "mean_difference": 0.00333, "mean_absolute_difference_as_percent_of_the_mean_size": 0.2, "mean_absolute_difference_in_changes_between_members_as_percent_of_their_mean_size": 0.7}, "BEEF-vdW against rev-vdW-DF2": {"on_each_member's_sign": {"agree": 3, "disagree": 0}, "on_each_pair's_order": {"agree": 3, "disagree": 0}, "mean_difference": 0.0833, "mean_absolute_difference_as_percent_of_the_mean_size": 5.4, "mean_absolute_difference_in_changes_between_members_as_percent_of_their_mean_size": 4.3}}}]}